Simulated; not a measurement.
{"material": "amorphous Si₇₉Mg₁₆Ta₅ oxide", "family": "silicate, aluminate and oxynitride glasses", "design": {"Al": 0, "Mg": 16, "Sr": 0, "La": 0, "Y": 0, "Sc": 0, "Ta": 5, "Ti": 0, "nitrogen": 0}, "nominal_atomic_percent": {"Si": 27.57, "Mg": 5.58, "Ta": 1.75, "O": 65.1}, "method": "One small cell of this glass, which a learned potential quenched from the melt. r²SCAN in the DFT code relaxed the atoms without spin, in a cell whose volume the potential had set, and HSE06 was run on the result. A gap lies between a cell's highest filled and lowest empty levels at Γ, so tail and defect states count. The formation energy is from the elements' crystals and O₂ and N₂ molecules, with no correction. The quench is many orders of magnitude faster than any real melt's, and the glass has no hydrogen or pores, so a deposited film may be denser or lighter. This composition may crystallise or unmix when it is really melted.", "check_against_measurements": "None of these values has been checked against measurements.", "atoms_in_the_cell": {"Mg": 4, "O": 53, "Si": 22, "Ta": 2}, "shows_crystalline_order": false, "formation_energy_ev_per_atom": -2.907, "r2scan_gap_ev": 4.639, "hse06_gap_ev": 5.852, "relaxation": {"converged": true, "steps": 8, "energy_change_ev": -0.114, "largest_force_left_ev_per_angstrom": 0.032}, "structure_from_the_learned_potential": {"cubic_cell_side_angstrom": 10.595, "positions_angstrom": {"Mg": [[0.154, 7.28, 5.471], [8.578, 7.652, 7.366], [8.327, 1.397, 3.03], [9.569, 9.989, 5.666]], "O": [[3.445, 3.787, 8.116], [1.046, 1.455, 7.624], [9.646, 5.467, 9.391], [6.207, 7.759, 4.804], [9.889, 3.281, 0.709], [6.919, 4.233, 8.072], [6.867, 7.336, 8.011], [9.803, 0.982, 1.962], [1.063, 4.616, 7.932], [6.673, 9.884, 0.967], [6.165, 7.622, 1.439], [2.116, 10.167, 3.037], [0.843, 6.628, 1.315], [0.432, 1.094, 4.97], [8.737, 8.127, 5.434], [9.324, 3.598, 7.455], [3.943, 2.788, 2.621], [0.627, 1.272, 10.263], [0.612, 9.146, 4.939], [4.151, 6.887, 8.09], [4.959, 2.39, 5.197], [0.723, 6.306, 3.978], [1.701, 9.884, 8.818], [2.601, 0.428, 5.588], [0.376, 7.781, 9.519], [3.798, 8.088, 5.809], [8.87, 5.668, 1.339], [3.03, 3.677, 0.227], [10.002, 9.135, 7.5], [7.915, 6.036, 3.955], [7.388, 3.856, 0.193], [4.491, 9.38, 3.691], [8.136, 0.535, 4.852], [7.196, 1.879, 6.992], [8.272, 3.614, 2.795], [5.896, 4.299, 3.568], [7.695, 3.822, 5.409], [5.199, 8.411, 9.739], [8.761, 8.202, 0.505], [3.934, 9.353, 1.212], [9.793, 6.185, 6.886], [5.622, 10.088, 5.907], [1.459, 2.456, 1.915], [5.277, 3.021, 9.717], [6.336, 1.655, 3.388], [1.675, 7.737, 7.241], [5.713, 5.716, 9.803], [2.783, 7.55, 2.773], [2.046, 3.142, 5.926], [2.848, 5.622, 6.267], [3.087, 1.485, 9.327], [2.45, 4.927, 2.454], [8.065, 8.567, 3.02]], "Si": [[7.535, 8.56, 1.499], [8.611, 4.096, 1.211], [1.602, 0.881, 9.056], [1.479, 10.399, 4.513], [5.37, 8.871, 0.656], [3.273, 9.067, 2.669], [2.696, 3.483, 1.811], [7.459, 4.508, 3.954], [7.789, 3.408, 7.002], [3.686, 2.989, 9.507], [6.345, 4.236, 9.604], [5.024, 8.798, 5.082], [0.141, 1.923, 1.096], [7.731, 7.608, 4.304], [5.566, 7.073, 8.87], [1.668, 6.334, 2.724], [0.768, 8.691, 8.251], [3.147, 7.097, 6.878], [2.361, 4.288, 7.043], [10.096, 4.979, 7.889], [1.563, 1.618, 6.102], [5.181, 2.827, 3.624]], "Ta": [[6.428, 1.111, 5.434], [9.978, 6.758, 0.178]]}}, "structure_relaxed_by_dft": {"cubic_cell_side_angstrom": 10.595, "positions_angstrom": {"Mg": [[0.147, 7.273, 5.455], [8.566, 7.706, 7.358], [8.291, 1.389, 2.992], [9.576, 9.994, 5.606]], "O": [[3.435, 3.806, 8.129], [1.064, 1.499, 7.647], [9.64, 5.458, 9.415], [6.21, 7.706, 4.81], [9.874, 3.275, 0.719], [6.914, 4.227, 8.061], [6.818, 7.38, 7.921], [9.809, 0.979, 1.977], [1.049, 4.613, 7.942], [6.674, 9.829, 0.989], [6.136, 7.571, 1.424], [2.174, 10.205, 3.069], [0.879, 6.633, 1.307], [0.442, 1.082, 4.998], [8.744, 8.122, 5.413], [9.323, 3.624, 7.443], [3.935, 2.768, 2.627], [0.634, 1.284, 10.287], [0.631, 9.136, 4.906], [4.119, 6.882, 8.113], [4.952, 2.343, 5.205], [0.72, 6.282, 3.969], [1.694, 9.907, 8.822], [2.603, 0.427, 5.627], [0.308, 7.809, 9.463], [3.807, 8.081, 5.809], [8.902, 5.677, 1.352], [3.019, 3.691, 0.237], [10.012, 9.186, 7.443], [7.929, 5.993, 3.993], [7.387, 3.888, 0.18], [4.54, 9.363, 3.685], [8.126, 0.508, 4.78], [7.234, 1.859, 6.996], [8.245, 3.604, 2.778], [5.869, 4.284, 3.586], [7.671, 3.768, 5.402], [5.224, 8.434, 9.725], [8.726, 8.156, 0.478], [3.933, 9.338, 1.212], [9.795, 6.224, 6.917], [5.668, 10.054, 5.907], [1.443, 2.484, 1.934], [5.272, 3.051, 9.728], [6.35, 1.659, 3.426], [1.674, 7.78, 7.223], [5.75, 5.752, 9.763], [2.769, 7.573, 2.812], [2.06, 3.147, 5.923], [2.808, 5.639, 6.27], [3.097, 1.503, 9.347], [2.478, 4.94, 2.48], [8.06, 8.49, 3.0]], "Si": [[7.512, 8.485, 1.491], [8.607, 4.117, 1.207], [1.611, 0.903, 9.074], [1.504, 10.398, 4.533], [5.362, 8.837, 0.658], [3.295, 9.081, 2.681], [2.698, 3.492, 1.822], [7.436, 4.478, 3.954], [7.793, 3.401, 7.002], [3.679, 3.012, 9.521], [6.343, 4.261, 9.592], [5.049, 8.772, 5.086], [0.136, 1.93, 1.114], [7.731, 7.571, 4.301], [5.567, 7.104, 8.836], [1.68, 6.34, 2.735], [0.756, 8.733, 8.224], [3.132, 7.107, 6.894], [2.347, 4.295, 7.049], [10.086, 5.004, 7.907], [1.57, 1.626, 6.119], [5.165, 2.809, 3.646]], "Ta": [[6.451, 1.091, 5.442], [10.008, 6.767, 0.186]]}}, "run_times": ["a learned potential's quench at 7 K/ps in LAMMPS, 4 melts to a run, 4 runs (400 to 402 atoms): 4,644 to 5,069 s each on 4 vCPUs (AMD EPYC).", "a learned potential's quench of 6 small cells in LAMMPS (81 atoms): 293 s on 4 vCPUs (AMD EPYC).", "r²SCAN relaxation, 6 runs (81 to 83 atoms): 34 to 66 s each on 16 vCPUs (AMD EPYC, Intel Xeon).", "r²SCAN single point, 6 runs (81 to 83 atoms): 9 to 15 s each on 16 vCPUs (AMD EPYC, Intel Xeon).", "HSE06 single point, 6 runs (81 to 83 atoms): 15 to 30 s each on 16 vCPUs (AMD EPYC, Intel Xeon)."]}